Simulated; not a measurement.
{"material": "Im-3m Ta(111) on I4₁/a BaMoO₄(001)", "family": "metals on semiconductors and insulators", "design": {"substrate": "BaMoO4", "film": "Ta", "fit": 1}, "method": "One abrupt interface between two stoichiometric slabs in vacuum, at 0 K, with the film strained to the substrate. Indices are on the axes of each space group's standard setting. Each crystal was relaxed beforehand in r²SCAN+rVV10 in VASP. The learned potential PET-MAD ranked its faces and endings, and with D3 chose the arrangement, and but for magnetic metals and some other magnets set the film's thinning and inner displacements and each slab's far face, which DFT holds as they are. r²SCAN+rVV10 in our DFT code (PAW, 480 eV, dipole correction) relaxed up to 6 Å on each side of the interface, and the same atoms of each slab alone, for up to three pairs of endings. The values are those of the pair with the highest work of separation less the cost of its two cuts, which is the potential's less what the bare slabs gain in DFT. Band edges are those of the unstrained bulk crystals in HSE06, plus any spin–orbit shift from r²SCAN in VASP, lined up by the atoms' potentials in each slab's middle, and followed to the interface along any field there.", "check_against_measurements": {"summary": "The barriers were compared with published measurements on 249 pairs, whatever face was measured and with a pair's two barriers related by its measured gap, and were 0.45 eV off for electrons and 0.53 for holes (root mean square), with the largest misses on wide gaps. Their differences between two substrates under one metal beat predicting none, though for electrons only narrowly without the gaps of over 5 eV, but those between two metals on one substrate didn't: they were 0.44 eV off against 0.38, though 70% of those measured at 0.2 eV or more had the right sign. The works were compared with those of 62 pairs, mostly from liquid drops on ceramics or glass and then raised by 28% (the median by which the solid metals' calculated surface energies exceed their liquids' measured surface tensions), and were 0.76 J/m² too high on average, most of all on nitrides, SiC and diamond, and their differences were worse than predicting none (1.04 against 0.54 J/m²). The dipole is unchecked. Where two metals' barriers were calculated to differ by 0.65 eV or more, the measured difference was typically a third of that, so a ranking of metals is the calculation's, and may not hold in real contacts. The 25 electron barriers that were calculated at 0.6 eV or less, with 1.5 eV or more for holes, were 0.5 eV too low on average. About a fifth of the library was added after this comparison: most of its magnets, ordered alloys and semimetals, every crystal of over 24 atoms, and those with Pr, Nd or a noble gas. Eleven electron barriers with those metals, seven of them Cr's, were then 0.77 eV off, or 0.43 without Cr on BN, which was 2.2 eV too low. Three more were stopped unfinished.", "properties": {"electron barrier": {"bar": "missed, with an error in a change of substrate of 0.63 eV, against a bar of 0.40 and 1.31 for predicting no change", "least_change_taken_as_resolved": "0.65 eV"}, "hole barrier": {"bar": "missed, with an error in a change of substrate of 0.80 eV, against a bar of 0.40 and 1.71 for predicting no change", "least_change_taken_as_resolved": "0.8 eV"}}, "failed": {"a barrier's change between two metals on one substrate": "an error of 0.44 eV, against a bar of 0.40 and 0.38 for predicting no change", "work of separation": "an error in a change of 1.04 J/m², against a bar of 0.45 and 0.54 for predicting no change"}}, "known_limit": "Against measurements of liquid metals on crystals with a gap, this method's works of separation did worse than predicting no change. They are those of ideal, clean faces, and can be many times the measured ones, above all on diamond, SiC and nitrides. Our DFT code often warns that a k-mesh, which is shifted off Γ, lacks the crystal's symmetry. For 107 bulk crystals with that warning, the HSE06 gaps were within 0.1 eV of VASP's. Its effect on the slabs is untested.", "warnings": ["Nothing tests how far the two crystals would react in time, or whether this interface could be grown. Other faces, endings or oxygen contents can give very different values."], "caution": "Some of these results are doubtful; see the notes after them.", "substrate": {"formula": "BaMoO4", "space_group": "I4_1/a", "lattice_lengths_A": [5.588, 5.588, 12.626], "face": "(001)", "cells_in_the_ending": 1, "outer_planes_before_relaxing": "O₂, BaMo at 1.0 Å, O₂ at 2.0 Å", "on_the_relaxed_bare_face": "each element's outermost atom lies at a depth of 0.0 Å for O, 0.9 Å for Ba and 1.0 Å for Mo", "hse06_gap_eV": 5.52, "r2scan_rvv10_gap_without_spin_orbit_coupling_eV": 4.45, "spin_orbit_coupling_included": true, "bare_ionisation_energy_eV": 7.99, "bare_electron_affinity_eV": 2.47}, "film": {"formula": "Ta", "space_group": "Im-3m", "lattice_lengths_A": [3.294, 3.294, 3.294], "face": "(111)", "cells_in_the_ending": 1, "outer_planes_before_relaxing": "Ta, Ta at 1.0 Å, Ta at 1.9 Å, Ta at 2.9 Å", "note": "The lattice lengths are the unstrained crystal's, and the bare levels the strained film's.", "bare_work_function_eV": 3.96}, "fit": "5 cells of Ta(111) on 3 of BaMoO₄(001), with [1-21] along [110], in 93.7 Å² and 173 atoms; the film is strained by +1.8% and −2.1% in the plane and +0.2% along its normal", "values": {"electron_barrier_eV": 0.74, "hole_barrier_eV": 4.78, "work_of_separation_J_per_m2": 2.22, "shortest_distance_across_A": 1.91, "interface_dipole_eV": 0.75}, "standard_errors": {}, "definitions": {"electron_barrier_eV": "The substrate's conduction edge less the Fermi level.", "hole_barrier_eV": "The Fermi level less the substrate's valence edge.", "work_of_separation_J_per_m2": "The energy to part the interface into two relaxed slabs, with the film still strained.", "shortest_distance_across_A": "The shortest distance between an atom of the substrate and one of the film.", "interface_dipole_eV": "How far joining raises the film's levels against the substrate's, from where a common vacuum level puts them."}, "search": ["the learned potential PET-MAD, with D3's dispersion, relaxed 32 placings, and has a work of separation of 2.33 J/m² for this one", "BaMoO₄ ends, before relaxing and in one cell of its face, in O₂, BaMo at 1.0 Å, O₂ at 2.0 Å"], "other_endings": [], "bonding": "shortest distance across 1.91 Å (Ta–O, the film's atom first); contacts within 1.17 times their covalent radii and 0.7 Å of both atoms' shortest: Ta–O 9.6 per nm² at 1.91–2.14 Å, Ta–Mo 1.1 per nm² at 3.15 Å, Ta–Ba 2.1 per nm² at 3.78–4.07 Å", "structure": {"cell_A": [[5.588, 5.588, 0.0], [-11.176, 5.588, 0.0], [0.0, 0.0, 44.8]], "symbols": "O O Ba Mo O O O O Ba Mo O O O O Ba Mo O O O O Ba Mo O O O O Ba Mo O O O O Ba Mo O O O O Ba Mo O O O O Ba Mo O O O O Ba Mo O O O O Ba Mo O O O O Ba Mo O O O O Ba Mo O O O O Ba Mo O O O O Ba Mo O O O O Ba Mo O O O O Ba Mo O O O O Ba Mo O O O O Ba Mo O O Ta Ta Ta Ta Ta Ta Ta Ta Ta Ta Ta Ta Ta Ta Ta Ta Ta Ta Ta Ta Ta Ta Ta Ta Ta Ta Ta Ta Ta Ta Ta Ta Ta Ta Ta Ta Ta Ta Ta Ta Ta Ta Ta Ta Ta Ta Ta Ta Ta Ta Ta Ta Ta Ta Ta Ta Ta Ta Ta Ta Ta Ta Ta Ta Ta", "substrate_atoms": 108, "positions_from_the_learned_potential_A": [[-4.37, 9.15, 7.18], [-1.23, 7.62, 7.19], [-2.8, 5.59, 8.12], [-5.59, 8.38, 8.18], [-6.37, 4.1, 9.12], [-4.81, 7.07, 9.11], [-2.09, 7.08, 10.29], [-3.5, 9.68, 10.29], [-5.59, 5.59, 11.27], [-2.79, 8.38, 11.27], [-4.09, 7.69, 12.26], [-1.5, 9.07, 12.26], [-1.5, 6.28, 13.43], [-9.68, 4.9, 13.43], [-5.59, 8.38, 14.42], [-2.79, 5.59, 14.42], [-3.49, 6.89, 15.42], [-7.69, 4.29, 15.42], [-4.9, 9.88, 16.59], [-0.69, 6.89, 16.59], [-2.79, 8.38, 17.58], [-5.59, 5.59, 17.58], [-6.89, 4.9, 18.57], [-4.29, 6.28, 18.57], [-4.29, 9.07, 19.74], [-1.3, 7.69, 19.74], [-2.81, 5.59, 20.75], [-5.59, 8.38, 20.71], [-6.27, 4.1, 21.69], [-4.88, 7.09, 21.69], [-2.17, 7.32, 23.53], [-8.9, 4.52, 23.38], [-5.67, 5.51, 23.83], [-2.96, 8.64, 24.35], [-4.72, 7.94, 24.64], [-7.15, 3.82, 25.49], [1.22, 3.56, 7.18], [-6.82, 7.62, 7.19], [-8.38, 5.59, 8.12], [-0.0, 2.79, 8.18], [-6.37, 9.69, 9.12], [0.78, 1.48, 9.11], [-7.68, 7.08, 10.29], [2.09, 4.09, 10.29], [-0.0, 0.0, 11.27], [-8.38, 8.38, 11.27], [1.5, 2.1, 12.26], [-7.08, 9.07, 12.26], [-7.08, 6.28, 13.43], [1.5, 4.9, 13.43], [0.0, 2.79, 14.42], [-8.38, 5.59, 14.42], [-9.07, 6.89, 15.42], [3.49, 4.29, 15.42], [0.69, 4.29, 16.59], [-6.28, 6.89, 16.59], [2.79, 2.79, 17.58], [0.0, 0.0, 17.58], [4.29, 4.9, 18.57], [-9.88, 6.28, 18.57], [1.3, 3.49, 19.74], [-6.89, 7.69, 19.74], [-8.42, 5.6, 20.72], [-0.02, 2.82, 20.72], [-6.26, 9.74, 21.65], [0.61, 1.52, 21.76], [-7.23, 7.61, 23.36], [2.05, 4.19, 23.57], [5.38, 5.52, 23.84], [-8.35, 8.4, 24.42], [-9.54, 7.0, 24.79], [3.74, 4.22, 25.56], [-4.37, 3.56, 7.18], [-1.23, 2.03, 7.19], [2.79, 5.59, 8.12], [-0.0, 8.38, 8.18], [-0.78, 4.1, 9.12], [0.78, 7.07, 9.11], [-2.09, 1.49, 10.29], [-3.5, 4.09, 10.29], [-0.0, 5.59, 11.27], [-2.79, 2.79, 11.27], [-4.09, 2.1, 12.26], [-1.5, 3.49, 12.26], [4.09, 6.28, 13.43], [-4.09, 4.9, 13.43], [-5.59, 2.79, 14.42], [2.79, 5.59, 14.42], [2.1, 6.89, 15.42], [-2.1, 4.29, 15.42], [-4.9, 4.29, 16.59], [-0.69, 1.3, 16.59], [-2.79, 2.79, 17.58], [0.0, 5.59, 17.58], [-1.3, 4.9, 18.57], [1.3, 6.28, 18.57], [-4.29, 3.49, 19.74], [-1.3, 2.1, 19.74], [2.76, 5.54, 20.64], [-5.59, 2.8, 20.7], [-0.68, 4.15, 21.67], [0.76, 7.09, 21.64], [-2.6, 1.37, 24.67], [-3.21, 4.5, 23.53], [0.05, 5.84, 23.81], [-3.02, 3.32, 24.83], [-4.94, 2.75, 24.58], [-1.02, 3.64, 24.89], [-1.11, 4.42, 37.62], [-1.86, 7.02, 36.87], [0.74, 6.27, 36.12], [3.34, 5.52, 35.01], [-1.88, 7.0, 34.11], [0.72, 6.26, 33.15], [-1.15, 4.39, 32.19], [-1.91, 6.99, 31.24], [0.71, 6.26, 30.33], [-1.18, 4.38, 29.43], [-1.97, 6.98, 28.3], [0.63, 6.16, 27.63], [-1.05, 4.11, 26.71], [-4.46, 7.77, 37.62], [-5.22, 10.37, 36.87], [-2.61, 9.62, 36.12], [-5.6, 3.29, 35.01], [-5.24, 10.36, 34.11], [-2.63, 9.61, 33.15], [-4.5, 7.74, 32.19], [-5.25, 10.32, 31.25], [-2.64, 9.57, 30.25], [-4.53, 7.71, 29.35], [-5.19, 10.27, 28.34], [-2.59, 9.53, 27.24], [-4.64, 7.77, 26.58], [-5.58, 3.3, 37.62], [-6.33, 5.9, 36.87], [-3.73, 5.15, 36.12], [-1.13, 4.4, 35.01], [-6.35, 5.89, 34.11], [-3.75, 5.14, 33.15], [-5.62, 3.27, 32.19], [-6.38, 5.87, 31.2], [-3.79, 5.12, 30.22], [-5.67, 3.27, 29.28], [-6.37, 5.91, 28.22], [-3.75, 5.05, 27.3], [-5.42, 3.06, 26.4], [3.36, 5.54, 37.62], [-2.98, 2.55, 36.87], [-0.38, 1.8, 36.12], [-8.95, 6.64, 35.01], [-3.0, 2.53, 34.11], [-0.4, 1.79, 33.15], [3.32, 5.51, 32.19], [-3.03, 2.54, 31.25], [-0.42, 1.74, 30.36], [3.29, 5.48, 29.28], [-3.06, 2.53, 28.3], [-0.47, 1.6, 27.68], [3.03, 5.99, 26.35], [-8.93, 6.66, 37.62], [1.49, 3.66, 36.87], [-7.08, 8.5, 36.12], [-4.48, 7.76, 35.01], [1.47, 3.65, 34.11], [-7.1, 8.49, 33.15], [-8.97, 6.62, 32.19], [1.47, 3.64, 31.26], [-7.13, 8.49, 30.25], [-8.97, 6.58, 29.39], [1.43, 3.56, 28.37], [-7.25, 8.62, 27.22], [-9.1, 6.61, 26.67]], "relaxed_positions_A": [[-4.37, 9.15, 7.18], [-1.23, 7.62, 7.19], [-2.8, 5.59, 8.12], [-5.59, 8.38, 8.18], [-6.37, 4.1, 9.12], [-4.81, 7.07, 9.11], [-2.09, 7.08, 10.29], [-3.5, 9.68, 10.29], [-5.59, 5.59, 11.27], [-2.79, 8.38, 11.27], [-4.09, 7.69, 12.26], [-1.5, 9.07, 12.26], [-1.5, 6.28, 13.43], [-9.68, 4.9, 13.43], [-5.59, 8.38, 14.42], [-2.79, 5.59, 14.42], [-3.49, 6.89, 15.42], [-7.69, 4.29, 15.42], [-4.9, 9.88, 16.59], [-0.69, 6.89, 16.59], [-2.79, 8.38, 17.58], [-5.59, 5.59, 17.58], [-6.89, 4.9, 18.57], [-4.29, 6.28, 18.57], [-4.29, 9.07, 19.74], [-1.3, 7.69, 19.74], [-2.82, 5.6, 20.9], [-5.59, 8.4, 20.72], [-6.26, 4.12, 21.68], [-4.88, 7.12, 21.7], [-2.18, 7.31, 23.38], [-8.97, 4.47, 23.25], [-5.66, 5.53, 23.86], [-2.98, 8.62, 24.24], [-4.72, 7.92, 24.56], [-7.18, 3.79, 25.38], [1.22, 3.56, 7.18], [-6.82, 7.62, 7.19], [-8.38, 5.59, 8.12], [-0.0, 2.79, 8.18], [-6.37, 9.69, 9.12], [0.78, 1.48, 9.11], [-7.68, 7.08, 10.29], [2.09, 4.09, 10.29], [-0.0, 0.0, 11.27], [-8.38, 8.38, 11.27], [1.5, 2.1, 12.26], [-7.08, 9.07, 12.26], [-7.08, 6.28, 13.43], [1.5, 4.9, 13.43], [0.0, 2.79, 14.42], [-8.38, 5.59, 14.42], [-9.07, 6.89, 15.42], [3.49, 4.29, 15.42], [0.69, 4.29, 16.59], [-6.28, 6.89, 16.59], [2.79, 2.79, 17.58], [0.0, 0.0, 17.58], [4.29, 4.9, 18.57], [-9.88, 6.28, 18.57], [1.3, 3.49, 19.74], [-6.89, 7.69, 19.74], [-8.41, 5.63, 20.82], [-0.02, 2.83, 20.73], [-6.24, 9.78, 21.64], [0.6, 1.53, 21.77], [-7.31, 7.53, 23.16], [2.01, 4.14, 23.32], [5.38, 5.57, 23.87], [-8.37, 8.4, 24.25], [-9.51, 7.0, 24.72], [3.72, 4.15, 25.41], [-4.37, 3.56, 7.18], [-1.23, 2.03, 7.19], [2.79, 5.59, 8.12], [-0.0, 8.38, 8.18], [-0.78, 4.1, 9.12], [0.78, 7.07, 9.11], [-2.09, 1.49, 10.29], [-3.5, 4.09, 10.29], [-0.0, 5.59, 11.27], [-2.79, 2.79, 11.27], [-4.09, 2.1, 12.26], [-1.5, 3.49, 12.26], [4.09, 6.28, 13.43], [-4.09, 4.9, 13.43], [-5.59, 2.79, 14.42], [2.79, 5.59, 14.42], [2.1, 6.89, 15.42], [-2.1, 4.29, 15.42], [-4.9, 4.29, 16.59], [-0.69, 1.3, 16.59], [-2.79, 2.79, 17.58], [0.0, 5.59, 17.58], [-1.3, 4.9, 18.57], [1.3, 6.28, 18.57], [-4.29, 3.49, 19.74], [-1.3, 2.1, 19.74], [2.74, 5.51, 20.75], [-5.59, 2.8, 20.71], [-0.68, 4.16, 21.66], [0.74, 7.09, 21.65], [-2.63, 1.29, 24.59], [-3.22, 4.48, 23.47], [0.01, 5.83, 23.84], [-3.02, 3.26, 24.78], [-4.95, 2.75, 24.5], [-1.02, 3.53, 24.78], [-1.12, 4.4, 37.52], [-1.88, 7.0, 36.78], [0.72, 6.25, 36.03], [3.33, 5.5, 34.92], [-1.9, 6.99, 34.02], [0.71, 6.24, 33.05], [-1.16, 4.37, 32.1], [-1.91, 6.99, 31.16], [0.68, 6.26, 30.23], [-1.18, 4.36, 29.32], [-1.96, 6.98, 28.28], [0.58, 6.19, 27.55], [-1.0, 4.04, 26.62], [-4.48, 7.76, 37.52], [-5.23, 10.35, 36.78], [-2.63, 9.6, 36.03], [-5.61, 3.27, 34.92], [-5.25, 10.34, 34.02], [-2.65, 9.59, 33.05], [-4.52, 7.72, 32.1], [-5.26, 10.31, 31.16], [-2.63, 9.57, 30.19], [-4.53, 7.72, 29.26], [-5.2, 10.29, 28.24], [-2.6, 9.51, 27.17], [-4.68, 7.78, 26.54], [-5.59, 3.29, 37.52], [-6.35, 5.88, 36.78], [-3.75, 5.13, 36.03], [-1.14, 4.39, 34.92], [-6.37, 5.87, 34.02], [-3.76, 5.12, 33.05], [-5.63, 3.25, 32.1], [-6.37, 5.87, 31.11], [-3.78, 5.11, 30.16], [-5.67, 3.28, 29.18], [-6.35, 5.89, 28.13], [-3.72, 5.06, 27.27], [-5.41, 3.09, 26.33], [3.35, 5.52, 37.52], [-2.99, 2.53, 36.78], [-0.39, 1.78, 36.03], [-8.97, 6.62, 34.92], [-3.01, 2.51, 34.02], [-0.41, 1.77, 33.05], [3.31, 5.49, 32.1], [-3.04, 2.52, 31.16], [-0.42, 1.75, 30.27], [3.29, 5.48, 29.2], [-3.07, 2.52, 28.24], [-0.47, 1.6, 27.6], [2.98, 5.94, 26.31], [-8.95, 6.64, 37.52], [1.48, 3.65, 36.78], [-7.1, 8.48, 36.03], [-4.5, 7.74, 34.92], [1.46, 3.63, 34.02], [-7.12, 8.47, 33.05], [-8.99, 6.6, 32.1], [1.46, 3.64, 31.15], [-7.14, 8.5, 30.19], [-8.95, 6.6, 29.3], [1.43, 3.58, 28.29], [-7.24, 8.64, 27.15], [-9.05, 6.57, 26.61]], "largest_force_eV_per_A": 0.074}, "notes_on_the_results": {"warnings": ["The joined cell has rearranged, moving an atom of O in BaMoO₄ by 1.8 Å, and another search could end elsewhere."]}, "run_times": ["structure search with the learned potential PET-MAD and D3 (173 atoms): 451 s on 16 vCPUs (AMD EPYC).", "r²SCAN+rVV10 potentials and edges of a bulk crystal in our DFT code (12 atoms): 6 s on 16 vCPUs (AMD EPYC).", "HSE06 band edges of a bulk crystal in our DFT code (12 atoms): 9 s on 16 vCPUs (AMD EPYC).", "r²SCAN+rVV10 relaxation of a slab in our DFT code, 3 runs (65 to 173 atoms): 59 to 933 s each on 16 vCPUs (AMD EPYC, Intel Xeon).", "r²SCAN+rVV10 single point of a slab in our DFT code (173 atoms): 240 s on 60 vCPUs (Intel Xeon).", "r²SCAN+rVV10 single point of a slab in our DFT code, 2 runs (65 to 108 atoms): 42 to 117 s each on 16 vCPUs (AMD EPYC, Intel Xeon)."]}